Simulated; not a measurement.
{"property": "nucleation of a metal on a surface: a small cluster, flat against heaped", "metal": "Pd", "atoms": 2, "substrate": "monolayer h-BN", "series": ["Pd clusters on monolayer h-BN, by the number of atoms", "Clusters of 2 atoms on monolayer h-BN, by the metal", "Clusters of 2 Pd atoms, by the substrate"], "slab": "It's one free-standing layer. Its cell has 50 atoms.", "method": "Plane-wave PAW DFT in our DFT code, with a dipole correction, a 2×2 k-mesh and 0.03 eV of Gaussian smearing, from which the energies are extrapolated to none. r²SCAN+rVV10 (cutoff 510 eV) chose the structures. PBEsol (510 eV) and rev-vdW-DF2 (510 eV) relaxed those again wherever they give a value, with no wider search. Each of these has its own lattice constant. HSE06+D3(BJ) (510 eV) gives single points on r²SCAN+rVV10's structures. In our DFT code each final energy had a search for lower electronic states with collinear spins, which doesn't try every magnetic order. There is no spin–orbit, zero-point or thermal term, and no vibrations were calculated. The free atom is in each method's lowest state, which needn't be the real atom's.", "search": "The learned potentials PET-MAD-S v1.6.0 and PET-OMat-S v1.0.0 (with D3) and a third one relaxed 350 random, grown and altered starts, and any that split or came within 4.3 Å of its periodic image was dropped. r²SCAN+rVV10 at 450 eV on a 1×1 k-mesh shifted off Γ began to relax 13 of their low structures, and went on with 9, of which 4 had the full settings. A potential also chose some of the relaxations' steps, but every structure here ends on DFT's own forces (at most 0.06 eV/Å, or 0.08 in the other relaxed methods).", "definitions": "A cluster is heaped if an atom sits on top of others, or stands over 1.2 Å above one and clearly further from the slab, so an upright one counts. Any other is called flat, and can be tilted, puckered or even three-dimensional. Either may be a saddle. One under which a bond of the slab has parted counts apart, as reacted. Reactions, alloying and defects weren't searched for. But for their difference, the energies are of the lower of flat and heaped, and a positive binding is a gain.", "known_errors": "This method missed our own marks against measurements. In r²SCAN+rVV10, dimers' binding on metals had a median error of 47% (0.09 eV; always guessing the measured median gives 34%), too strong in 6 of 14, with the right sign in 10 of 11 changes over 0.1 eV. Lone atoms' binding, nearly all on metals, had a median error of 26% (0.53 eV; always guessing the measured median gives 15%), too strong in 21 of 26, with the right sign in 48 of 62 changes over 0.1 eV. Whether the flat cluster of six is the lower gave the observed wetting in 50 of 59 pairs, and wrongly said 'wets' in 9 and 'does not wet' in 0, while guessing that metals alone are wetted gets 50. No nitride, silica or passivated face was among these. A search of twice the effort from another seed, on 25 random pairs of this sort, ended over 0.1 eV lower for 8 of 129 structures and as much higher for 1 (by at most 1.2 eV, or 11% of that one's binding against free atoms). It found 6 forms that the first hadn't, and missed 3. With a denser mesh (and a metal one layer thicker) or a wider sheet, the binding per atom of 12 clusters of four against free atoms moved by at most 0.09 eV (2%). Heaped less flat moved by at most 0.11 eV (10% of its mean size), but for one case whose new search missed the lowest heap, by 2.0 eV.", "doubts": ["Bulk Pd is magnetic in r²SCAN+rVV10, which the real metal isn't.", "Some of these results are doubtful; see the notes after them."], "energies_eV": {"heaped less flat, for the whole cluster (positive if flat is lower)": {"r²SCAN+rVV10": 0.62, "PBEsol": 0.85, "rev-vdW-DF2": 0.68, "HSE06+D3(BJ)": 0.57}, "binding per atom, against lone adatoms": {"r²SCAN+rVV10": 0.27, "PBEsol": 0.27, "rev-vdW-DF2": 0.24, "HSE06+D3(BJ)": 0.17}, "binding of the last atom, against a lone adatom": {"r²SCAN+rVV10": 0.53, "PBEsol": 0.54, "rev-vdW-DF2": 0.48, "HSE06+D3(BJ)": 0.35}, "energy per atom over the bulk metal": {"r²SCAN+rVV10": 2.88, "PBEsol": 2.82, "rev-vdW-DF2": 2.66}, "binding per atom, against free atoms": {"r²SCAN+rVV10": 1.56, "PBEsol": 1.63, "rev-vdW-DF2": 1.37, "HSE06+D3(BJ)": 1.15}}, "agreement_on_the_sign": {"heaped less flat, for the whole cluster (positive if flat is lower)": "all 4 methods agree", "binding per atom, against lone adatoms": "all 4 methods agree"}, "structures_in_r²SCAN+rVV10": {"surface_cell_ang": [[12.5, 0.0], [6.25, 10.82]], "flat": {"shape": "a line", "raised_atoms": 0, "distances_between_neighbours_ang": [2.68], "each_atom's_nearest_in_the_slab_ang": ["N 2.17, B 2.41", "B 2.21, N 2.21"], "heights_over_the_clean_slab's_highest_atom_but_H_ang": [2.29, 2.2], "largest_move_of_a_slab_atom_but_H_ang": 0.24, "bader_charge_e": 0.06, "atoms'_Hirshfeld_moments_muB": [0.0, 0.0], "moment_of_the_cell_muB": 0.0, "highest_filled_and_lowest_empty_level_on_the_mesh_from_the_vacuum_eV": [-4.01, -3.0], "binding_within_the_cluster_lifted_off_and_frozen_eV": 1.38, "binding_of_that_frozen_cluster_to_the_slab_eV": 1.74, "distance_to_its_periodic_image_ang": 9.8, "atoms_from_its_middle_ang": ["Pd 0.80 1.07 0.05", "Pd -0.80 -1.07 -0.05"], "nearest_slab_atoms_ang": ["N 0.43 0.66 -2.05", "B -0.85 -0.07 -2.01", "N -0.83 -1.53 -2.21", "B 0.42 2.12 -2.09", "B 1.69 -0.07 -2.13", "B 0.43 -2.24 -2.19", "B -2.09 -2.24 -2.23", "N 1.68 2.83 -2.21", "N -2.09 0.66 -2.19", "N 2.93 0.66 -2.25", "N -0.84 2.83 -2.17", "B 2.93 2.10 -2.25", "N 1.68 -1.51 -2.21", "N -3.33 -1.51 -2.27"]}, "heaped": {"shape": "a line", "raised_atoms": 1, "distances_between_neighbours_ang": [2.44], "each_atom's_nearest_in_the_slab_ang": ["B 4.52", "N 2.29, B 2.39"], "heights_over_the_clean_slab's_highest_atom_but_H_ang": [4.55, 2.22], "largest_move_of_a_slab_atom_but_H_ang": 0.04, "bader_charge_e": 0.0, "atoms'_Hirshfeld_moments_muB": [1.1, 0.8], "moment_of_the_cell_muB": 2.0, "highest_filled_and_lowest_empty_level_on_the_mesh_from_the_vacuum_eV": [-4.77, -4.12], "binding_within_the_cluster_lifted_off_and_frozen_eV": 1.58, "binding_of_that_frozen_cluster_to_the_slab_eV": 0.92, "distance_to_its_periodic_image_ang": 12.1, "atoms_from_its_middle_ang": ["Pd -0.31 -0.19 1.16", "Pd 0.31 0.19 -1.16"], "nearest_slab_atoms_ang": ["N 0.73 0.44 -3.40", "B -0.53 -0.29 -3.35", "B 1.99 -0.29 -3.38", "B 0.73 1.90 -3.38", "N -0.52 -1.73 -3.39", "N -1.78 0.44 -3.39", "N 1.98 -1.73 -3.40", "N -0.52 2.61 -3.40"]}}, "states_in_HSE06+D3(BJ)": {"flat": {"moment_of_the_cell_muB": 0.0, "highest_filled_and_lowest_empty_level_on_the_mesh_from_the_vacuum_eV": [-4.57, -2.6]}, "heaped": {"moment_of_the_cell_muB": 2.0, "highest_filled_and_lowest_empty_level_on_the_mesh_from_the_vacuum_eV": [-4.91, -3.55]}, "clean slab": {"band_edges_from_the_vacuum_on_a_3x3_mesh_through_Gamma_eV": [-6.57, -0.9]}, "D3's_part_of_heaped_less_flat_which_can_jump_with_coordination_eV": 0.19}, "lone_adatom": {"binding_against_the_free_atom_eV": {"r²SCAN+rVV10": 1.29, "PBEsol": 1.36, "rev-vdW-DF2": 1.13, "HSE06+D3(BJ)": 0.97}, "in_r²SCAN+rVV10": {"each_atom's_nearest_in_the_slab_ang": ["N 2.12"], "heights_over_the_clean_slab's_highest_atom_but_H_ang": [2.14], "largest_move_of_a_slab_atom_but_H_ang": 0.08, "bader_charge_e": 0.06, "atoms'_Hirshfeld_moments_muB": [0.0], "moment_of_the_cell_muB": 0.0, "highest_filled_and_lowest_empty_level_on_the_mesh_from_the_vacuum_eV": [-4.57, -2.39]}}, "free_atom's_unpaired_electrons": {"r²SCAN+rVV10": 0.0, "PBEsol": 0.0, "rev-vdW-DF2": 0.0, "HSE06+D3(BJ)": 0.0, "r²SCAN+rVV10 in VASP": 0.0}, "bulk_metal_cohesive_energy_eV": {"r²SCAN+rVV10": 4.44, "PBEsol": 4.44, "rev-vdW-DF2": 4.02}, "clean_slab_in_r²SCAN+rVV10": {"band_edges_from_the_vacuum_on_a_3x3_mesh_through_Gamma_eV": [-6.04, -0.84]}, "notes_on_the_results": {"doubts": ["The program questioned the state or energy of the heaped cluster in rev-vdW-DF2 (reoriented_spins)."]}, "run_times": ["relaxations with a learned potential, and not DFT, 5 runs (51 to 52 atoms): 1 to 9 s each on one shared H100.", "search for a cluster's structures on the learned potential PET-MAD-S v1.6.0, 2 runs (51 to 52 atoms): 81 to 229 s each on 8 vCPUs (AMD EPYC).", "search for a cluster's structures on the learned potential PET-OMat-S v1.0.0, 2 runs (51 to 52 atoms): 79 to 187 s each on 8 vCPUs (AMD EPYC).", "r²SCAN+rVV10 points of a first look at a cluster, in our DFT code, 6 runs (51 to 52 atoms): 69 to 120 s each on 8 vCPUs (AMD EPYC 9755, Intel Xeon).", "r²SCAN+rVV10 points of a first look at a cluster (first steps chosen on PET-MAD-S v1.6.0, corrected to them), in our DFT code, 5 runs (51 to 52 atoms): 58 to 174 s each on 8 vCPUs (AMD EPYC, AMD EPYC 9755).", "r²SCAN+rVV10 points of a first look at a cluster (first steps chosen on PET-OMat-S v1.0.0, corrected to them), in our DFT code, 8 runs (51 to 52 atoms): 59 to 150 s each on 8 vCPUs (AMD EPYC, AMD EPYC 9755, Intel Xeon).", "r²SCAN+rVV10 points that relax a cluster (first steps chosen on PET-OMat-S v1.0.0, corrected to them), in our DFT code, 6 runs (51 to 52 atoms): 118 to 272 s each on 8 vCPUs (AMD EPYC, AMD EPYC 9755, Intel Xeon).", "r²SCAN+rVV10 points that relax a cluster (first steps chosen on PET-MAD-S v1.6.0, corrected to them), in our DFT code, 3 runs (52 atoms): 53 to 71 s each on 8 vCPUs (AMD EPYC 9755, Intel Xeon).", "r²SCAN+rVV10 points that relax a cluster, in our DFT code, 3 runs (51 to 52 atoms): 38 to 212 s each on 8 vCPUs (Intel Xeon).", "r²SCAN+rVV10 points that relax a cluster, with the search for lower states (first steps chosen on PET-MAD-S v1.6.0, corrected to them), in our DFT code, 3 runs (52 atoms): 149 to 369 s each on 16 vCPUs (AMD EPYC, Intel Xeon).", "r²SCAN+rVV10 points that relax a cluster, with the search for lower states (first steps chosen on PET-OMat-S v1.0.0, corrected to them), in our DFT code, 2 runs (51 to 52 atoms): 188 to 257 s each on 16 vCPUs (AMD EPYC).", "PBEsol points that relax a cluster, with the search for lower states (first steps chosen on PET-MAD-S v1.6.0, corrected to them), in our DFT code, 2 runs (52 atoms): 117 to 257 s each on 16 vCPUs (Intel Xeon).", "rev-vdW-DF2 points that relax a cluster, with the search for lower states (first steps chosen on PET-MAD-S v1.6.0, corrected to them), in our DFT code, 2 runs (52 atoms): 132 to 179 s each on 16 vCPUs (AMD EPYC, AMD EPYC 9755).", "HSE06+D3(BJ) single point of a cluster on its slab, with the search for lower states, in our DFT code, 3 runs (51 to 52 atoms): 395 to 1,056 s each on 32 vCPUs (AMD EPYC 9755).", "r²SCAN+rVV10 single points of a cluster lifted off its slab, with the search for lower states, in our DFT code, 2 runs (2 atoms): 41 to 77 s each on 8 vCPUs (AMD EPYC, Intel Xeon).", "r²SCAN+rVV10 scan of a sheet's lattice constant in our DFT code (2 atoms): 7 s on 8 vCPUs (AMD EPYC).", "r²SCAN+rVV10 relaxation of a clean slab in our DFT code (50 atoms): 45 s on 16 vCPUs (AMD EPYC).", "test of whether clusters break a slab's bonds, on the learned potential PET-MAD-S v1.6.0 (54 atoms): 138 s on 4 vCPUs (AMD EPYC).", "test of whether clusters break a slab's bonds, on the learned potential PET-OMat-S v1.0.0 (54 atoms): 56 s on 4 vCPUs (Intel Xeon).", "r²SCAN+rVV10 points that relax a cluster, with the search for lower states, in our DFT code (51 atoms): 181 s on 16 vCPUs (Intel Xeon).", "PBEsol scan of a sheet's lattice constant in our DFT code (2 atoms): 7 s on 8 vCPUs (AMD EPYC).", "PBEsol relaxation of a clean slab in our DFT code, 2 runs (50 atoms): 6 to 28 s each on 16 vCPUs (AMD EPYC).", "PBEsol points that relax a cluster, with the search for lower states, in our DFT code (51 atoms): 69 s on 16 vCPUs (AMD EPYC).", "rev-vdW-DF2 scan of a sheet's lattice constant in our DFT code (2 atoms): 8 s on 8 vCPUs (AMD EPYC).", "rev-vdW-DF2 relaxation of a clean slab in our DFT code, 2 runs (50 atoms): 8 to 46 s each on 16 vCPUs (AMD EPYC).", "rev-vdW-DF2 points that relax a cluster, with the search for lower states, in our DFT code (51 atoms): 56 s on 16 vCPUs (AMD EPYC).", "r²SCAN+rVV10 single point of a clean slab, with the search for lower states, in our DFT code (50 atoms): 43 s on 16 vCPUs (AMD EPYC).", "r²SCAN+rVV10 states of a free atom in our DFT code (1 atoms): 108 s on 8 vCPUs (AMD EPYC).", "r²SCAN+rVV10 relaxation of a bulk metal in our DFT code (1 atoms): 13 s on 8 vCPUs (AMD EPYC).", "r²SCAN+rVV10 single point of a clean slab, for its band edges, in our DFT code (50 atoms): 10 s on one H200.", "PBEsol single point of a clean slab, with the search for lower states, in our DFT code (50 atoms): 32 s on 16 vCPUs (AMD EPYC).", "PBEsol states of a free atom in our DFT code (1 atoms): 21 s on 8 vCPUs (AMD EPYC).", "PBEsol relaxation of a bulk metal in our DFT code (1 atoms): 9 s on 8 vCPUs (AMD EPYC).", "rev-vdW-DF2 single point of a clean slab, with the search for lower states, in our DFT code (50 atoms): 36 s on 16 vCPUs (AMD EPYC).", "rev-vdW-DF2 states of a free atom in our DFT code (1 atoms): 38 s on 8 vCPUs (AMD EPYC).", "rev-vdW-DF2 relaxation of a bulk metal in our DFT code (1 atoms): 10 s on 8 vCPUs (AMD EPYC).", "HSE06+D3(BJ) single point of a clean slab, with the search for lower states, in our DFT code (50 atoms): 21 s on one H100.", "HSE06+D3(BJ) states of a free atom in our DFT code (1 atoms): 50 s on 8 vCPUs (Intel Xeon).", "HSE06+D3(BJ) single point of a clean slab, for its band edges, in our DFT code (50 atoms): 11 s on one H200."]}